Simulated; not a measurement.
{"formula": "Ag2TiTe3O12", "space_group": "C2/m", "property": "orbital make-up of the electronic states", "method": {"name": "r²SCAN, with Löwdin's projections of the states", "program": "our DFT code", "known_error": "In our tests on 61 crystals, our DFT code and VASP agreed within 0.05 eV on a centre and 1 point on a share nine times in ten, but another choice of orbitals often changes a share by 10 to 60% of itself, and typically moves a centre by 0.1 eV, or by 0.3 for an early metal's d and 0.7 for a metal's p."}, "notes": ["Our DFT code projects the states on free atoms' orbitals, made orthogonal by Löwdin's method, and our own script averages over energy, so counts and shares are approximate.", "A shell's centre is the mean energy of the middle 80% of its filled states, over all its element's atoms, and its marks are the means around their 10% and 90% points. Its count includes its share of the bonds, so a formally empty shell has one too.", "What a shell has below the lowest energy that is counted, as in the 2s bands of N, O and F, is left out, so its count can be short.", "Energies are from the valence-band top, and states are counted down to −12 eV, or −17 for Te 5s. A shell may have gaps between its marks, so its centre is a mean and needn't be a level. Weight in a distant band can pull a mark far out, and the centre too.", "The shares of the highest filled and the lowest empty state are means over any states that are degenerate with them. Those within 0.3 eV can differ, since a flatter band nearby can outweigh that state.", "The rest of the states lies in shells that aren't named, such as most elements' outer s, or in no orbital, as between the atoms. Most metals' empty p shells aren't projected on, so their neighbours' counts and shares take in part of that weight.", "These states are calculated without spin–orbit coupling, which would split Te 5p.", "The remaining notes are on the crystal's structure and ground state.", "r²SCAN puts Cu's and Ag's filled d levels too high, so such a compound's gap is typically 0.8 to 1.5 eV too narrow, and can close."], "structure": {"cell": {"a": 12.376, "b": 7.145, "c": 7.17, "beta": 124.85}, "sites": [["Ag", "4e", 0.25, 0.25, 0], ["Ti", "2c", 0, 0, 0.5], ["Te", "2a", 0, 0, 0], ["Te", "4f", 0.25, 0.25, 0.5], ["O", "4i", 0.0679, 0, 0.8225], ["O", "4i", 0.3215, 0, 0.5659], ["O", "8j", 0.1283, 0.1909, 0.5677], ["O", "8j", 0.1268, 0.1968, 0.1752]], "relaxed_in": "r²SCAN", "starting_structure": "a guess, made by putting other elements into another crystal's structure, and relaxing or resizing it with learned potentials"}, "values": {"filled_shells": {"Ag 4d": {"electrons_per_atom": 9.9, "centre_eV": -1.26, "lower_mark_eV": -2.7, "upper_mark_eV": -0.3}, "Ti 3d": {"electrons_per_atom": 1.9, "centre_eV": -4.05, "lower_mark_eV": -6.8, "upper_mark_eV": -1.6}, "Te 5s": {"electrons_per_atom": 0.7, "centre_eV": -10.68, "lower_mark_eV": -11.8, "upper_mark_eV": -7.1}, "Te 5p": {"electrons_per_atom": 1.2, "centre_eV": -6.54, "lower_mark_eV": -9.1, "upper_mark_eV": -3.8}, "O 2p": {"electrons_per_atom": 5.0, "centre_eV": -3.31, "lower_mark_eV": -7.0, "upper_mark_eV": -1.1}}, "shares_within_0.3_eV_of_the_valence_band_top_percent": {"Ag 4d": 59, "O 2p": 37, "Ti 3d": 1, "the rest": 2}, "shares_within_0.3_eV_of_the_conduction_band_bottom_percent": {"O 2p": 38, "Te 5s": 29, "Ti 3d": 12, "Ag 4d": 1, "the rest": 20}, "shares_of_the_highest_filled_state_percent": {"Ag 4d": 55, "O 2p": 44, "the rest": 1}, "shares_of_the_lowest_empty_state_percent": {"O 2p": 37, "Te 5s": 30, "Ti 3d": 9, "Ag 4d": 1, "the rest": 24}}, "ground_state": {"method": "r²SCAN", "program": "our DFT code", "energy_above_hull_meV_per_atom": 0, "magnetic_order": "none"}, "run_times": {"this_property": ["Our DFT code, r²SCAN single point with density of states (18 atoms, 5×5×5 k-mesh, 1,210-point k-mesh for the density of states): 53 s on 16 vCPUs (AMD EPYC)."]}}